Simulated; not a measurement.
{"formula": "Ca5Rh2Sb", "space_group": "I4/mcm", "property": "magnetic ground state among collinear orders", "method": {"name": "r²SCAN", "program": "dft", "known_error": "On metals with no moment on V to Ni or in an f shell in our tests, it told rightly whether a magnet has a net moment or is an antiferromagnet in 4 of 7, gave moments to 7 of 18 that have no magnetic order, and made weak magnets' moments several times too large. Its competing phases and elements may have used any of our builds. Put on one zero, their energies agreed within 0.13 meV per atom in nine of ten, but about one magnetic run in fifty ended in another state."}, "notes": ["The moments are spins alone, and a site's is that within a sphere whose radius is about 0.4 of its atom's shortest bond.", "The values with spin–orbit coupling rest on a further run, with no atom moved and the spins started along c. All the others leave it out.", "The polarisation is averaged over about 0.1 eV."], "caution": "Some of these results are doubtful; see the notes after them.", "structure": {"cell": {"a": 7.709, "c": 14.503}, "sites": [["Ca", "4c", 0, 0, 0], ["Ca", "16l", 0.1718, 0.6718, 0.1319], ["Rh", "8h", 0.3798, 0.8798, 0], ["Sb", "4a", 0, 0, 0.25]], "relaxed_in": "r²SCAN", "starting_structure": "a guess, made by putting other elements into another crystal's structure, and relaxing or resizing it with learned potentials"}, "values": {"magnetic_order": "ferromagnetic", "kind_of_order_is_decided_in_this_method": true, "net_moment_μB_per_formula_unit": 0.48, "magnetisation_T": 0.026, "site_moments_μB": {"Sb": 0.03}, "spin_polarisation_at_fermi_level_percent": 15, "with_spin_orbit": {"net_spin_moment_μB_per_formula_unit": 0.55}, "without_it_on_the_same_k_points": {"net_spin_moment_μB_per_formula_unit": 0.56}, "list_of_orders": [{"order": "parallel spins", "energy_meV_per_magnetic_atom": 0}, {"order": "no moments", "energy_meV_per_magnetic_atom": 6.9}]}, "ground_state": {"method": "r²SCAN", "program": "dft", "energy_above_hull_meV_per_atom": 0}, "notes_on_the_results": {"notes": ["By their coarse meshes of k-points, the list's energies can be several meV off.", "DFT often gives a metal weak moments that the real one lacks, so this one's may not be real.", "This is the lowest state found from five collinear starts. The list's distances and energies, per Rh, are from rougher runs with fewer k-points, on the structure relaxed from parallel spins. With the full k-points, and relaxed only where that promised a gain, the best other state lies 4.2 meV per Rh higher. Most of the moment lies outside the spheres of the atoms that count as magnetic, so these energies aren't couplings between those atoms' spins."]}}